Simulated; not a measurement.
{"property": "how strain changes a point defect's energies", "host": "4H-SiC", "formula": "SiC", "defect": "B on a site of Si paired with vanadium on a site of Si", "symbol": "B_Si–V_Si", "method": "Plane-wave PAW DFT, in a supercell of 400 sites with one k-point at Γ, Gaussian smearing of 0.01 eV and no symmetry, at 0 K and without vibrations, dispersion or spin–orbit coupling. Each charge starts from its own lowest site, structure and spin, which a search of many sites, rebonded shapes and random moves had found in r²SCAN and HSE06, without strain and with an older build. HSE06 relaxed the atoms to 0.005 eV/Å without strain, and to 0.01 at each strain of the series. DD-r²SCAN and r²SCAN each moved the atoms again, without strain. Each method has its own lattice and elastic constants, and its cutoff's middle is 390 eV in HSE06, 450 eV in DD-r²SCAN and 450 eV in r²SCAN. DD-r²SCAN is a dielectric-dependent global hybrid on r²SCAN, whose 15.1% of exact exchange is the inverse of r²SCAN's optical permittivity. G₀W₀ gives only the slope of the host's gap, on r²SCAN's orbitals and lattice and among 6×6×2 k-points. Each relaxed cell was searched for lower electronic states, with an open shell's net spin held. A strained one starts from the unstrained structure and magnetic order, so another form may come lower under strain. Dipoles come from the stress less the perfect supercell's, averaged over the defect's own symmetry. Charged formation energies have Kumagai and Oba's correction, with r²SCAN's static permittivity and its slope in the strain. Their dipoles take the band edge's own slope, in place of the program's estimated offset.", "known_error": "Against measurements, and as a share of their mean size, HSE06 missed the volumes of 12 dopants in Si, Ge, GaAs and diamond by 20% on average, the pressure shifts of 16 levels in Si, Ge, GaAs and InP by 19%, and the traceless dipoles of 6 defects in Si and diamond by 26%, with every clear sign right. Most of those levels' shifts are largely the band's own. No other host was checked, and so no oxide or nitride.", "definitions": "Strain and stress are positive in tension. The conventional cell's a lies along x and its b in the plane of x and y, and tensors are listed as xx, yy, zz, yz, xz and xy. The elastic dipole is minus the formation energy's slope in the strain, with the atoms' chemical potentials fixed. The relaxation volume is that energy's slope in the pressure, where 1 Å³ is 6.24 meV/GPa. It's the crystal's change of volume at a fixed number of sites. An atom's listed neighbours are only its nearest, and may leave out bonds that are over about a tenth longer. A charged defect's values depend on where its electrons go, and have the Fermi level tied to the valence band's top unless they name the conduction band. Where a strain splits either edge, dipoles and slopes take its mean, while the series takes the highest valence state and the lowest conduction one. Under biaxial strain the crystal is a film on the named plane with a free face, and under uniaxial stress a bar along the named direction with free sides, both by linear elasticity. Slopes are for the printed orientation under each equivalent plane or direction. The series takes at each sign the one that lowers the energy most, as if the defect could turn. Each charge is oriented and turned by itself, so the difference of two charges' printed slopes needn't be a level's. The values hold only for the printed form and its copies under the host's symmetry. Any form on an unlike site or along an unlike bond (basal instead of along c, or the reverse) wasn't strained, though it can lie close in energy and have slopes of the other sign.", "notes": ["At the charge -2: In the search this pair lay above its separated parts at every Fermi level, so it isn't bound, and would last only while they can't move."], "host_crystal": {"space_group": "P6_3mc", "a_b_c_Å": {"HSE06": [3.073, 3.073, 10.056], "DD-r²SCAN": [3.069, 3.069, 10.048], "r²SCAN": [3.078, 3.078, 10.077]}, "volume_per_atom_Å3": {"HSE06": 10.28, "DD-r²SCAN": 10.25, "r²SCAN": 10.33}, "bulk_modulus_GPa": {"HSE06": 233, "DD-r²SCAN": 235, "r²SCAN": 227}, "elastic_constants_in_HSE06_GPa": {"C11": 528, "C12": 115, "C13": 58, "C33": 577, "C44": 171, "C66": 207}, "band_gap_eV": {"HSE06": 3.15, "DD-r²SCAN": 3.51, "r²SCAN": 2.61}, "gap_under_pressure_meV_per_GPa": {"HSE06": 2.4, "DD-r²SCAN": 3.0, "r²SCAN": 2.2, "G₀W₀": 4.4}, "dipole_to_add_per_unit_charge_for_the_conduction_band_in_HSE06_eV": [-2.6, -2.6, 6.7, 0.0, 0.0, 0.0]}, "states": [{"charge": 0, "net_spin_μB": 0, "structure_in_HSE06": {"point_group_within_0.1_Å": "m", "in_words": "One V has 4 C at 1.89 to 1.96 Å, and lies on a site of Si, which in the perfect crystal has 4 neighbours at a mean 1.88 Å. One B has 4 C at 1.73 to 1.82 Å, and lies on a site of Si, which in the perfect crystal has 4 neighbours at a mean 1.89 Å.", "nearest_atoms_Å": ["V -0.76 -0.44 1.23", "B 0.76 0.44 -1.23", "C 2.18 -0.40 -1.77", "C 0.75 2.08 -1.77", "C -0.69 -0.40 -1.76", "C 0.78 0.45 0.58", "C -0.78 -2.28 0.70", "C -2.36 0.46 0.70", "C -0.79 -0.45 3.19"]}, "Bader_charges_and_volumes_in_HSE06": "V +1.73 e and 8.2 Å³; B +1.74 e and 3.3 Å³; the perfect host's C -2.87 e and 16.3 Å³; the perfect host's Si +2.87 e and 4.3 Å³", "elastic_dipole_eV": {"HSE06": [-6.6, -6.1, -8.3, 0.0, 0.1, -0.5], "DD-r²SCAN": [-6.2, -5.7, -7.9, 0.1, 0.1, -0.5], "r²SCAN": [-5.8, -5.3, -7.7, 0.0, 0.0, -0.5]}, "relaxation_volume_Å3": {"HSE06": -4.8, "DD-r²SCAN": -4.5, "r²SCAN": -4.4}, "slopes_of_the_formation_energy": {"meV_per_%_of_biaxial_strain": {"(0 0 1)": {"HSE06": 110, "DD-r²SCAN": 104, "r²SCAN": 98}}, "meV_per_%_of_strain_under_uniaxial_stress": {"[1 0 0], [1 1 0]": {"HSE06": 47, "DD-r²SCAN": 45, "r²SCAN": 42}, "[0 1 0]": {"HSE06": 37, "DD-r²SCAN": 35, "r²SCAN": 33}}}}, {"charge": -1, "net_spin_μB": 1, "structure_in_HSE06": {"point_group_within_0.04_Å": "1", "in_words": "One V has 4 C at 1.94 to 2.02 Å, and lies on a site of Si, which in the perfect crystal has 4 neighbours at a mean 1.88 Å. One B has 4 C at 1.73 to 1.78 Å, and lies on a site of Si, which in the perfect crystal has 4 neighbours at a mean 1.89 Å. The largest moments, in μB, are 0.95 on V.", "nearest_atoms_Å": ["V -0.76 -0.45 1.20", "B 0.76 0.45 -1.20", "C 0.80 0.48 0.52", "C 2.17 -0.40 -1.78", "C 0.73 2.10 -1.78", "C -0.71 -0.40 -1.75", "C -0.80 -2.33 0.69", "C -2.41 0.49 0.67", "C -0.81 -0.47 3.23"]}, "Bader_charges_and_volumes_in_HSE06": "V +1.66 e and 8.6 Å³; B +1.75 e and 3.3 Å³", "elastic_dipole_eV": {"HSE06": [-5.3, -3.2, -3.5, -1.0, -0.4, -0.4], "DD-r²SCAN": [-4.9, -2.6, -3.2, -1.1, -0.3, -0.2], "r²SCAN": [-5.1, -2.9, -3.3, -1.1, -0.4, -0.2]}, "relaxation_volume_Å3": {"HSE06": -2.7, "DD-r²SCAN": -2.4, "r²SCAN": -2.6}, "relaxation_volume_with_the_Fermi_level_at_the_conduction_band_Å3": {"HSE06": -3.1, "DD-r²SCAN": -2.9, "r²SCAN": -3.0}, "slopes_of_the_formation_energy": {"meV_per_%_of_biaxial_strain": {"(0 0 1)": {"HSE06": 78, "DD-r²SCAN": 70, "r²SCAN": 73}}, "meV_per_%_of_strain_under_uniaxial_stress": {"[1 0 0]": {"HSE06": 44, "DD-r²SCAN": 41, "r²SCAN": 43}, "[1 1 0]": {"HSE06": 28, "DD-r²SCAN": 23, "r²SCAN": 25}, "[0 1 0]": {"HSE06": 21, "DD-r²SCAN": 19, "r²SCAN": 21}}}}, {"charge": -2, "net_spin_μB": 2, "structure_in_HSE06": {"point_group_within_0.04_Å": "m", "in_words": "One V has 4 C at 1.99 to 2.10 Å, and lies 0.16 Å from a site of Si, which in the perfect crystal has 4 neighbours at a mean 1.88 Å. One B has 4 C at 1.70 to 1.81 Å, and lies on a site of Si, which in the perfect crystal has 4 neighbours at a mean 1.89 Å. The largest moments, in μB, are 1.76 on V.", "nearest_atoms_Å": ["V -0.77 -0.45 1.18", "B 0.77 0.45 -1.18", "C 0.85 0.49 0.51", "C 2.17 -0.41 -1.78", "C 0.73 2.09 -1.78", "C -0.72 -0.42 -1.73", "C -0.81 -2.40 0.66", "C -2.48 0.50 0.66", "C -0.81 -0.47 3.28"]}, "Bader_charges_and_volumes_in_HSE06": "V +1.52 e and 9.3 Å³; B +1.75 e and 3.3 Å³", "elastic_dipole_eV": {"HSE06": [-1.3, -1.4, 2.8, -0.2, -0.3, 0.1], "DD-r²SCAN": [-0.8, -0.9, 3.2, -0.2, -0.3, 0.1], "r²SCAN": [-1.6, -1.7, 2.7, -0.2, -0.4, 0.0]}, "relaxation_volume_Å3": {"HSE06": 0.0, "DD-r²SCAN": 0.4, "r²SCAN": -0.1}, "relaxation_volume_with_the_Fermi_level_at_the_conduction_band_Å3": {"HSE06": -0.7, "DD-r²SCAN": -0.6, "r²SCAN": -0.9}, "slopes_of_the_formation_energy": {"meV_per_%_of_biaxial_strain": {"(0 0 1)": {"HSE06": 32, "DD-r²SCAN": 22, "r²SCAN": 38}}, "meV_per_%_of_strain_under_uniaxial_stress": {"[1 0 0], [1 1 0]": {"HSE06": 12, "DD-r²SCAN": 8, "r²SCAN": 15}, "[0 1 0]": {"HSE06": 14, "DD-r²SCAN": 10, "r²SCAN": 16}}}}], "levels": [{"transition": "(0/-1)", "above_the_valence_band_eV": {"HSE06": 1.52, "DD-r²SCAN": 1.68, "r²SCAN": 1.42}, "growth_of_its_distance_from_the_valence_band_meV_per_GPa": {"HSE06": 13, "DD-r²SCAN": 13, "r²SCAN": 11}, "growth_of_its_distance_from_the_conduction_band_meV_per_GPa": {"HSE06": -11, "DD-r²SCAN": -10, "r²SCAN": -9}}, {"transition": "(-1/-2)", "above_the_valence_band_eV": {"HSE06": 2.48, "DD-r²SCAN": 2.57, "r²SCAN": 2.23}, "growth_of_its_distance_from_the_valence_band_meV_per_GPa": {"HSE06": 17, "DD-r²SCAN": 17, "r²SCAN": 16}, "growth_of_its_distance_from_the_conduction_band_meV_per_GPa": {"HSE06": -15, "DD-r²SCAN": -14, "r²SCAN": -13}}], "agreement_of_the_methods": "Each of the defect's volumes and slopes has 3 methods. Of the 18 that aren't close to zero, they agree on every sign, and their range is a median 11% of the largest size. They agree on the order of the charges' volumes.", "series_in_HSE06": {"hydrostatic_pressure": {"volume_change_%": [-1.5, 0.0, 1.5], "pressure_GPa": [3.6, 0.0, -3.38], "band_gap_eV": [3.154, 3.146, 3.137], "charge_0": {"change_in_formation_energy_meV": [-108, 0, 103], "mean_distance_from_V_to_its_4_nearest_C_Å": [1.911, 1.919, 1.927], "mean_distance_from_B_to_its_4_nearest_C_Å": [1.747, 1.758, 1.77]}, "charge_-1": {"change_in_formation_energy_meV": [-62, 0, 58], "mean_distance_from_V_to_its_4_nearest_C_Å": [1.964, 1.973, 1.982], "mean_distance_from_B_to_its_4_nearest_C_Å": [1.741, 1.751, 1.762]}, "charge_-2": {"change_in_formation_energy_meV": [-1, 0, -3], "mean_distance_from_V_to_its_4_nearest_C_Å": [2.025, 2.035, 2.045], "mean_distance_from_B_to_its_4_nearest_C_Å": [1.742, 1.752, 1.763]}, "(0/-1)_above_the_valence_band_eV": [1.57, 1.524, 1.479], "(-1/-2)_above_the_valence_band_eV": [2.538, 2.477, 2.416]}, "biaxial_strain_on_(0 0 1)": {"strain_%": [-2.0, -1.0, 0.0, 1.0, 2.0], "stress_GPa": [-13.71, -6.58, 0.0, 6.06, 11.62], "volume_change_per_unit_strain": 1.8, "band_gap_eV": [2.986, 3.073, 3.146, 3.145, 3.042], "rise_of_the_valence_top_beyond_its_mean_slope_meV": [14, 3, 0, 62, 158], "charge_0": {"change_in_formation_energy_meV": [-268, -122, 0, 100, 178], "mean_distance_from_V_to_its_4_nearest_C_Å": [1.897, 1.908, 1.919, 1.93, 1.942], "mean_distance_from_B_to_its_4_nearest_C_Å": [1.732, 1.745, 1.758, 1.771, 1.785]}, "charge_-1": {"change_in_formation_energy_meV": [-216, -93, 0, 6, -41], "mean_distance_from_V_to_its_4_nearest_C_Å": [1.948, 1.96, 1.973, 1.986, 2.0], "mean_distance_from_B_to_its_4_nearest_C_Å": [1.724, 1.738, 1.751, 1.766, 1.78]}, "charge_-2": {"change_in_formation_energy_meV": [-136, -50, 0, -101, -288], "mean_distance_from_V_to_its_4_nearest_C_Å": [2.006, 2.02, 2.035, 2.05, 2.065], "mean_distance_from_B_to_its_4_nearest_C_Å": [1.724, 1.738, 1.752, 1.767, 1.782]}, "(0/-1)_above_the_valence_band_eV": [1.576, 1.553, 1.524, 1.43, 1.304], "(-1/-2)_above_the_valence_band_eV": [2.557, 2.52, 2.477, 2.37, 2.23]}, "uniaxial_stress_along_[1 0 0]_unless_another_is_named": {"strain_%": [-1.0, 0.0, 1.0], "stress_GPa": [-5.12, 0.0, 4.87], "volume_change_per_unit_strain": 0.71, "band_gap_eV": [3.04, 3.146, 3.068], "rise_of_the_valence_top_beyond_its_mean_slope_meV": [55, 0, 50], "charge_0": {"direction": ["[1 0 0]", null, "[0 1 0]"], "change_in_formation_energy_meV": [-53, 0, 32], "mean_distance_from_V_to_its_4_nearest_C_Å": [1.914, 1.919, 1.923], "mean_distance_from_B_to_its_4_nearest_C_Å": [1.753, 1.758, 1.764]}, "charge_-1": {"direction": ["[1 0 0]", null, "[0 1 0]"], "change_in_formation_energy_meV": [-105, 0, -34], "mean_distance_from_V_to_its_4_nearest_C_Å": [1.968, 1.973, 1.978], "mean_distance_from_B_to_its_4_nearest_C_Å": [1.746, 1.751, 1.756]}, "charge_-2": {"direction": ["[0 1 0]", null, "[1 0 0]"], "change_in_formation_energy_meV": [-128, 0, -92], "mean_distance_from_V_to_its_4_nearest_C_Å": [2.03, 2.035, 2.041], "mean_distance_from_B_to_its_4_nearest_C_Å": [1.747, 1.752, 1.759]}, "(0/-1)_above_the_valence_band_eV": [1.472, 1.524, 1.459], "(-1/-2)_above_the_valence_band_eV": [2.453, 2.477, 2.419]}}, "run_times": ["HSE06 relaxation and search for lower states of the perfect supercell, in the DFT code (400 atoms): 36 s on one H200.", "HSE06 relaxation and search for lower states, in the DFT code, 3 runs (400 atoms): 38 to 70 s each on one H100.", "HSE06 relaxations and searches for lower states under strain of the perfect supercell, in the DFT code, 4 runs (400 atoms): 63 to 113 s each on one H200.", "HSE06 relaxations and searches for lower states under strain, in the DFT code, 3 runs (400 atoms): 260 to 489 s each on one H100.", "DD-r²SCAN relaxation and search for lower states of the perfect supercell, in the DFT code (400 atoms): 45 s on one H100.", "DD-r²SCAN relaxation and search for lower states, in the DFT code, 3 runs (400 atoms): 54 to 82 s each on one H100.", "r²SCAN relaxation and search for lower states of the perfect supercell, in the DFT code (400 atoms): 122 s on 16 vCPUs (AMD EPYC).", "r²SCAN relaxation and search for lower states, in the DFT code, 3 runs (400 atoms): 339 to 602 s each on 16 vCPUs (AMD EPYC 9755)."]}